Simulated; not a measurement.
{"formula": "FrHgF3", "space_group": "Pm-3m", "property": "band gap", "method": {"name": "HSE06, without phonons or spin–orbit coupling, but for the values that name the coupling", "program": "dft", "known_error": "In our tests on 150 semiconductors to which it gave 1 to 4 eV, HSE06 missed the measured gap by 0.3 eV on average, and was up to about 1 eV too narrow in ionic ones."}, "notes": ["The change that spin–orbit coupling makes to the gap is from HSE06 made self-consistent with it.", "In our tests on 16 gaps under 4 eV, HSE06 with the coupling was 0.2 eV narrower than measured on average, and it can be 1 eV narrower in an ionic crystal.", "The remaining notes are on the crystal's structure and ground state.", "Nearly all the compounds of Fr from which the hull is built are copies of like elements' compounds, so a missing competing phase is likelier than usual."], "structure": {"cell": {"a": 4.614}, "sites": [["Fr", "1a", 0, 0, 0], ["Hg", "1b", 0.5, 0.5, 0.5], ["F", "3c", 0, 0.5, 0.5]], "relaxed_in": "r²SCAN", "starting_structure": "a guess, made by putting other elements into another crystal's structure, with its cell estimated from like compounds, by learned potentials and a fit to DFT's volumes"}, "values": {"band_gap_eV": 2.36, "gap_type": "indirect", "valence_top_at": "M", "conduction_bottom_at": "Γ", "least_direct_gap_eV": 4.4, "least_direct_gap_at": "Γ", "band_gap_with_spin_orbit_eV": 2.25, "least_direct_gap_with_spin_orbit_eV": 3.88}, "ground_state": {"method": "r²SCAN", "program": "dft", "energy_above_hull_meV_per_atom": 0, "band_gap_eV": 1.17, "band_gap_with_spin_orbit_eV": 1.06, "magnetic_order": "none"}, "run_times": {"this_property": ["HSE06 single point (5 atoms, 128 k-points): 9 s on 16 vCPUs (Intel Xeon).", "HSE06 single point with band energies (5 atoms, 54 k-points, bands at 1 k-point): 6 s on 16 vCPUs (Intel Xeon).", "HSE06+SOC single point with band energies (5 atoms, 54 k-points, bands at 1 k-point): 3.3 min on 16 vCPUs (Intel Xeon).", "Together these used 57 vCPU-minutes."]}}